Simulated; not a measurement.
{"material": "amorphous Ge₂₁Se₆₀S₁₉", "family": "chalcogenide glasses", "design": {"Ge": 21, "As": 0, "Sb": 0, "Si": 0, "Ga": 0, "chalcogens": {"Se": 76, "S": 24}}, "nominal_atomic_percent": {"Ge": 21, "Se": 60.04, "S": 18.96}, "method": "One small cell of this glass, which a learned potential quenched from the melt. r²SCAN-D3 in the DFT code relaxed the atoms without spin, in a cell whose volume the potential had set, and HSE06 was run on the result. A gap lies between a cell's highest filled and lowest empty levels at Γ. The gap without tail states leaves about four orbitals per hundred atoms out of each band. The formation energy is from the elements' crystals, with no correction. The quench is many orders of magnitude faster than any real melt's, and the glass has no hydrogen or pores, so a deposited film may be denser or lighter. This composition may crystallise or unmix when it is really melted. In tests r²SCAN-D3 lowered the potential's resting cells by 20 to 75 meV/atom, so the potential's structures are approximate.", "check_against_measurements": "None of these values has been checked against measurements.", "atoms_in_the_cell": {"Ge": 16, "S": 15, "Se": 47}, "shows_crystalline_order": false, "formation_energy_ev_per_atom": -0.115, "r2scan_gap_ev": 1.522, "r2scan_gap_without_tail_states_ev": 1.937, "hse06_gap_ev": 2.137, "hse06_gap_without_tail_states_ev": 2.59, "relaxation": {"converged": true, "steps": 31, "energy_change_ev": -1.928, "largest_force_left_ev_per_angstrom": 0.042}, "structure_from_the_learned_potential": {"cubic_cell_side_angstrom": 13.58, "positions_angstrom": {"Ge": [[3.924, 4.124, 6.05], [12.878, 8.077, 0.769], [9.98, 8.832, 2.656], [4.749, 4.408, 12.413], [10.512, 0.809, 10.347], [12.042, 5.455, 6.763], [1.802, 10.881, 0.351], [11.91, 5.837, 3.212], [13.397, 5.246, 9.967], [7.716, 2.309, 11.943], [9.283, 12.966, 13.209], [4.456, 9.73, 12.878], [8.088, 11.686, 2.858], [12.728, 12.939, 12.378], [2.858, 3.39, 9.421], [5.474, 0.914, 9.308]], "S": [[6.004, 0.954, 11.491], [5.501, 7.74, 13.11], [2.337, 9.631, 12.135], [3.424, 2.76, 13.209], [11.294, 12.281, 0.383], [10.218, 4.896, 2.056], [3.286, 4.658, 3.957], [13.537, 6.164, 1.715], [8.932, 1.537, 0.096], [12.168, 6.138, 11.637], [11.407, 0.307, 8.342], [8.859, 4.521, 6.922], [10.364, 10.17, 8.432], [9.911, 6.199, 6.575], [12.12, 1.414, 11.761]], "Se": [[10.713, 8.368, 9.669], [4.789, 1.418, 0.743], [4.761, 4.691, 10.043], [8.716, 8.164, 10.931], [7.696, 8.16, 2.957], [12.886, 12.98, 4.378], [9.173, 12.517, 10.898], [8.485, 5.128, 3.4], [10.326, 11.076, 3.289], [13.295, 7.454, 7.006], [6.681, 10.072, 3.893], [6.521, 2.489, 7.876], [5.894, 10.966, 11.454], [6.98, 9.212, 7.833], [5.165, 2.097, 5.944], [4.072, 1.727, 2.978], [1.303, 13.155, 13.356], [9.076, 9.492, 6.783], [3.109, 1.04, 9.395], [0.214, 9.984, 1.88], [10.531, 8.334, 0.424], [5.246, 5.895, 6.949], [1.132, 0.829, 4.753], [3.982, 10.86, 1.333], [7.229, 7.369, 9.292], [13.348, 13.003, 8.899], [11.154, 0.988, 4.247], [2.773, 13.384, 3.423], [8.853, 3.402, 4.98], [1.91, 3.869, 7.276], [7.537, 11.618, 0.539], [9.41, 0.032, 5.499], [11.453, 7.9, 4.259], [4.512, 11.131, 9.54], [9.052, 2.666, 10.022], [5.951, 12.419, 8.235], [1.005, 7.031, 8.918], [12.862, 11.409, 10.575], [3.826, 6.367, 13.479], [1.278, 3.817, 11.145], [12.742, 4.301, 4.817], [7.048, 4.349, 12.96], [13.534, 7.81, 12.063], [12.028, 3.949, 8.567], [4.796, 7.548, 5.299], [2.815, 6.782, 4.298], [7.642, 0.162, 3.965]]}}, "structure_relaxed_by_dft": {"cubic_cell_side_angstrom": 13.58, "positions_angstrom": {"Ge": [[4.179, 3.833, 6.247], [13.042, 7.94, 0.432], [10.087, 8.761, 2.347], [4.664, 4.378, 12.906], [10.43, 1.133, 10.434], [12.05, 5.57, 6.611], [1.728, 10.978, 0.345], [12.115, 5.769, 2.978], [13.554, 5.383, 9.804], [7.783, 2.41, 12.384], [9.313, 13.005, 13.223], [4.296, 9.705, 12.905], [8.088, 11.51, 2.837], [12.694, 13.004, 12.344], [2.952, 3.301, 9.809], [5.546, 0.941, 9.698]], "S": [[6.162, 0.98, 11.872], [5.253, 7.717, 12.876], [2.246, 9.909, 12.013], [3.208, 2.859, 0.144], [11.282, 12.172, 0.292], [10.421, 4.712, 1.986], [3.331, 4.138, 4.181], [0.085, 6.0, 1.383], [9.082, 1.519, 0.389], [12.115, 6.443, 11.14], [11.193, 0.644, 8.368], [9.268, 3.934, 6.692], [10.101, 10.469, 8.072], [9.795, 5.877, 6.626], [12.116, 1.517, 11.835]], "Se": [[10.607, 8.743, 9.374], [4.39, 1.136, 0.923], [4.818, 4.606, 10.524], [8.669, 8.592, 10.699], [7.802, 8.192, 2.002], [12.582, 0.457, 3.079], [9.197, 12.748, 10.884], [8.695, 5.222, 3.316], [10.33, 10.933, 3.235], [13.035, 7.681, 7.208], [6.772, 9.635, 3.525], [6.72, 2.445, 8.252], [5.87, 10.731, 11.489], [6.792, 9.247, 7.641], [5.517, 1.86, 6.299], [4.17, 1.05, 3.241], [1.176, 13.247, 13.532], [8.814, 9.61, 6.482], [3.199, 0.957, 10.053], [0.212, 9.791, 1.726], [10.704, 8.201, 0.156], [5.337, 5.825, 6.921], [0.682, 0.653, 4.822], [3.852, 10.782, 1.396], [7.256, 7.52, 9.164], [13.24, 13.561, 8.903], [10.845, 1.564, 4.113], [2.481, 13.09, 3.964], [8.142, 3.514, 4.698], [2.233, 3.563, 7.559], [7.515, 11.742, 0.541], [9.532, 0.041, 5.412], [11.537, 7.828, 3.972], [4.423, 11.178, 9.643], [9.1, 3.111, 10.518], [6.024, 12.469, 8.586], [1.243, 6.97, 8.54], [12.939, 11.727, 10.308], [3.959, 6.337, 0.502], [1.189, 3.972, 11.246], [13.059, 4.487, 4.734], [6.928, 4.27, 0.001], [0.154, 7.915, 11.734], [12.361, 3.979, 8.343], [4.902, 7.04, 4.936], [2.754, 6.257, 4.527], [7.567, 13.397, 4.166]]}}, "run_times": ["a learned potential's quench at 0.5 K/ps in LAMMPS, 4 melts to a run, 4 runs (400 to 401 atoms): 4,556 to 4,657 s each on 4 vCPUs (AMD EPYC, Intel Xeon).", "a learned potential's quench of 6 small cells in LAMMPS (80 atoms): 283 s on 4 vCPUs (Intel Xeon).", "r²SCAN-D3 relaxation, 6 runs (78 to 80 atoms): 217 to 515 s each on 16 vCPUs (AMD EPYC, Intel Xeon).", "r²SCAN-D3 single point, 6 runs (78 to 80 atoms): 9 to 36 s each on 16 vCPUs (AMD EPYC, Intel Xeon).", "HSE06 single point, 6 runs (78 to 80 atoms): 28 to 117 s each on 16 vCPUs (AMD EPYC, Intel Xeon)."]}